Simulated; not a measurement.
{"title": "Diffusion of S through AuAl₂, as an interstitial", "series": ["Light impurities in AuAl₂, between the sites", "S in intermetallic compounds, between the sites"], "method": "Plane-wave PAW DFT in VASP 6.6.1, in a neutral periodic cell of the ideal crystal, of fixed size, with no spin–orbit coupling. The supercells have no spin, though PBEsol tested the guest's main structures for a moment. The learned potentials PET-MAD-S 1.6 and PET-OMat-S 1.0 proposed structures and shaped the optimiser's steps, and give none of the values. r²SCAN relaxed them with quicker settings: a coarse 2×2×2 k-mesh, a smearing of 0.2 eV, a cutoff of 400 eV, and softer PAW datasets, some with fewer semicore shells. Those also gave the guest's force constants, by central differences with the host held still. Its final energies are single points at 500 eV, with the recommended or harder datasets, on a 5×5×5 mesh in the coarse mesh's density (Harris's energy), extrapolated from a smearing of 0.1 eV to none. For those each structure was given any symmetry that it had within 0.1 Å, and stretched to those datasets' lattice, which was relaxed at 800 eV. r²SCAN+rVV10, PBEsol and RPBE gave single points at those structures on the coarse mesh, stretched to each one's own lattice (for r²SCAN+rVV10 only to first order, by the pressure), and take r²SCAN's correction for the mesh and its force constants. Each relaxed its own gases and elements.", "search": "Between them the potentials found 17 forms and tried 116 paths. r²SCAN's runs on those that could matter numbered 31 for single points, 3 for relaxations and 7 for searches for saddles. Each new saddle that converged was followed down to its ends. Twenty random cases were searched again, harder and from another seed but with the same potentials. They gave no path that was over 0.02 eV (1%) lower. The guest may push out a host atom that stays near, but the crystal has no other defect. In a real film, grain boundaries are often much faster than the lattice.", "definitions": "A migration barrier is the highest saddle of the lowest path found on which the guest can travel without end in those directions, over its lowest form. Directions are on the conventional cell's three axes. The diffusivity is a lone interstitial's, from harmonic transition-state theory for each hop found, summed over the crystal's network of them. It counts only the guest's own vibrations, and leaves out the host's, tunnelling, recrossing, expansion, melting and changes of phase. The theory fails where a barrier is under a few kT, and an error of 0.1 eV is 0.75 decades at 400 °C. The activation energy and D₀ are those of the tangent to ln D against 1/kT. The permeability is the interstitials' steady flux times a film's thickness, with 1 bar of each named gas on one side and no guest on the other. It assumes a dilute solution, surfaces in equilibrium with the gases, and that no compound of the guest forms, so under a reactive gas it's only a coefficient, to be scaled down to the guest's real activity. A relaxation volume is the defect's swelling of the crystal at a fixed shape: the rise in the cell's pressure times its volume, over the bulk modulus for an even scaling of the perfect crystal. A free crystal's can differ much where the crystal is anisotropic or its atoms shift under pressure, and a small one even in sign. The strain energy is roughly what the even swelling would release, and hasn't been taken off.", "known_errors": "We found no sound measurement for this sort of guest and host, so these values are unchecked. In tests, a still finer mesh moved barriers by up to 0.04 eV (3%) in eight cases, harder datasets at 600 eV by up to 0.01 eV (1%) in six, and a self-consistent density by as much in five. The fine mesh's own correction can be 0.2 eV (about 10%), so the path that the coarse one chose may not be quite the lowest. The cell's size wasn't tested. Relaxation volumes come from the coarse mesh, and were up to 12% off for five interstitials, and probably about 20% for copper's vacancy, though one doubtful test gave 50%. A hop that seemed to lie well under the highest had only one single point, which can miss its top.", "doubts": ["Some of these results are doubtful; see the notes after them."], "host": {"name": "AuAl₂", "structure": "fluorite", "space_group": "Fm-3m (225)", "r²SCAN lattice constants, Å": [6.005, 6.005, 6.005], "r²SCAN bulk modulus, under a uniform stretch with no relaxation, GPa": 119, "supercell": "96 sites, about 12 Å or more from their images", "formation energy, eV per atom": {"r²SCAN": -0.49, "r²SCAN+rVV10": -0.47, "PBEsol": -0.46, "RPBE": -0.42}, "r²SCAN mean Bader charges, e": {"Au": -3.61, "Al": 1.81}}, "traps": "In r²SCAN, the Al vacancy binds this guest by 1.97 eV. In r²SCAN, the Au vacancy binds this guest by 3.40 eV. With vacancies in equilibrium, r²SCAN has at most about 10^-3 of the guests as interstitials at 400 °C. So a measured diffusivity would be that much lower, unless the guest moves faster with vacancies, which wasn't calculated. Such traps lower the effective diffusivity, but not the steady permeation by interstitials.", "values": {"migration barrier in all three dimensions, eV": {"static": {"r²SCAN": 0.78, "r²SCAN+rVV10": 0.82, "PBEsol": 0.66, "RPBE": 0.55}, "with zero-point energies": {"r²SCAN": 0.78, "r²SCAN+rVV10": 0.83, "PBEsol": 0.65, "RPBE": 0.56}}, "agreement": "r²SCAN, r²SCAN+rVV10, PBEsol and RPBE put the lowest static barrier from 0.55 to 0.82 eV, a spread of 35% of r²SCAN's value. Only r²SCAN is at its own minimum and saddle, which may explain part of that.", "diffusivity": {"log₁₀ D, with D in m²/s": {"100 °C": {"r²SCAN": -16.9, "r²SCAN+rVV10": -17.4, "PBEsol": -15.2, "RPBE": -13.7}, "400 °C": {"r²SCAN": -12.0, "r²SCAN+rVV10": -12.2, "PBEsol": -11.0, "RPBE": -10.2}, "800 °C": {"r²SCAN": -9.7, "r²SCAN+rVV10": -9.8, "PBEsol": -9.1, "RPBE": -8.6}}, "activation energy at 400 °C, eV": {"r²SCAN": 0.82, "r²SCAN+rVV10": 0.86, "PBEsol": 0.69, "RPBE": 0.58}, "log₁₀ D₀ at 400 °C, with D₀ in m²/s": {"r²SCAN": -5.8, "r²SCAN+rVV10": -5.8, "PBEsol": -5.8, "RPBE": -5.8}}, "log₁₀ of the permeability, in atoms m⁻¹ s⁻¹": {"under S₂": {"100 °C": {"r²SCAN": -7.0, "r²SCAN+rVV10": -5.1, "PBEsol": -2.6, "RPBE": -8.2}, "400 °C": {"r²SCAN": 4.4, "r²SCAN+rVV10": 5.6, "PBEsol": 7.0, "RPBE": 3.8}, "800 °C": {"r²SCAN": 9.9, "r²SCAN+rVV10": 10.6, "PBEsol": 11.4, "RPBE": 9.5}}, "under H₂S and H₂": {"100 °C": {"r²SCAN": -15.0, "r²SCAN+rVV10": -13.0, "PBEsol": -12.5, "RPBE": -15.5}, "400 °C": {"r²SCAN": 1.1, "r²SCAN+rVV10": 2.2, "PBEsol": 2.5, "RPBE": 0.8}, "800 °C": {"r²SCAN": 8.7, "r²SCAN+rVV10": 9.4, "PBEsol": 9.6, "RPBE": 8.5}}}}, "the lowest form, in r²SCAN": {"form": "The guest is on a site of Au, 0.66 Å from its centre. An atom of Au (3.2 Å from the guest) lies off the sites, or shares one.", "guest's nearest atoms' distances, Å": {"Al": [2.43, 2.43, 2.43, 2.43]}, "guest's Bader charge, e": -1.77, "guest's Bader volume, Å³": 28.1, "quanta of the guest's vibrations, meV": [25, 25, 27], "relaxation volume, Å³": 16.9, "strain energy of the fixed cell, eV": 0.06, "atoms around the guest (x y z from it, Å)": "Al -0.98 1.57 1.57; Al -0.98 -1.57 1.57; Al -0.98 1.57 -1.57; Al -0.98 -1.57 -1.57; Au 3.24 0.00 0.00; Al 2.36 1.70 1.70; Al 2.36 -1.70 1.70; Al 2.36 1.70 -1.70; Al 2.36 -1.70 -1.70"}, "the highest saddle for travel in all three dimensions, in r²SCAN": {"on a hop in which": "the guest moves 2.0 Å", "form": "The guest lies 1.53 Å from the nearest site, which is one of Al. Sites with no atom of their own within 0.7 Å: Al (1.5 Å from the guest), Al (1.5 Å from the guest). An atom of Al (2.2 Å from the guest) lies off the sites, or shares one. An atom of Al (2.2 Å from the guest) lies off the sites, or shares one.", "guest's nearest atoms' distances, Å": {"Al": [2.19, 2.19], "Au": [2.35, 2.71]}, "guest's Bader charge, e": -1.25, "guest's Bader volume, Å³": 22.4, "quanta of the guest's vibrations across the path, meV": [44, 47], "relaxation volume, Å³": 24.0, "strain energy of the fixed cell, eV": 0.12, "atoms around the guest (x y z from it, Å)": "Al 0.66 1.98 0.66; Al 0.66 -1.98 0.66; Au -1.66 0.00 -1.66; Au 1.92 0.00 1.92; Al 0.16 1.55 -2.85; Al 0.16 -1.55 -2.85; Al -2.85 1.55 0.16; Al -2.85 -1.55 0.16"}, "path": {"about": "These hops can be repeated without end, with any steps between forms that differ by under 0.35 Å, which are taken to have no barrier and aren't listed. Energies here are r²SCAN's with the quicker settings, which can be 0.1 eV or more off, over form A, which is the lowest. A form with no energy wasn't fully relaxed in DFT, and its shape may be a learned potential's.", "forms": {"A": {"energy, eV": 0.0, "form": "The guest is on a site of Au, 0.66 Å from its centre. An atom of Au (3.2 Å from the guest) lies off the sites, or shares one.", "guest's nearest atoms' distances, Å": {"Al": [2.43, 2.43, 2.43, 2.43]}}, "B": {"energy, eV": null, "form": "The guest lies 2.01 Å from the nearest site, which is one of Au.", "guest's nearest atoms' distances, Å": {"Al": [2.4, 2.4, 2.41, 2.41], "Au": [2.42]}}, "C": {"energy, eV": 0.25, "form": "The guest lies 1.52 Å from the nearest site, which is one of Al. Site with no atom of its own within 0.7 Å: Al (1.5 Å from the guest). An atom of Al (2.2 Å from the guest) lies off the sites, or shares one.", "guest's nearest atoms' distances, Å": {"Al": [2.21, 2.41, 2.41], "Au": [2.44]}}, "D": {"energy, eV": null, "form": "The guest lies 1.82 Å from the nearest site, which is one of Al.", "guest's nearest atoms' distances, Å": {"Al": [2.26, 2.27, 2.66, 2.69], "Au": [2.44, 2.89]}}}, "hops": [{"from": "A", "to": "B", "in which": "an atom of Au moves 2.17 Å and the guest moves 1.35 Å", "top, eV": 0.65}, {"from": "B", "to": "C", "top, eV": null, "note": "No saddle was shown to join these forms. The path is a learned potential's or a straight one, which DFT checked only by single points."}, {"from": "C", "to": "D", "top, eV": null, "note": "No saddle was shown to join these forms. The path is a learned potential's or a straight one, which DFT checked only by single points."}, {"from": "D", "to": "D", "in which": "the guest moves 2.0 Å", "top, eV": 0.67}, {"from": "D", "to": "C", "top, eV": null, "note": "No saddle was shown to join these forms. The path is a learned potential's or a straight one, which DFT checked only by single points."}, {"from": "C", "to": "C", "top, eV": null, "note": "No saddle was shown to join these forms. The path is a learned potential's or a straight one, which DFT checked only by single points."}, {"from": "C", "to": "B", "top, eV": null, "note": "No saddle was shown to join these forms. The path is a learned potential's or a straight one, which DFT checked only by single points."}, {"from": "B", "to": "A", "in which": "an atom of Au moves 2.17 Å and the guest moves 1.35 Å", "top, eV": 0.65}]}, "notes_on_the_results": {"doubts": ["In the lowest interstitial at least one of the host's atoms has left its own site, which may take a high barrier. The values assume that such an atom stays near, though it may go off altogether and leave the guest with a vacancy. By the quicker settings, the guest in the undisturbed crystal lies about 0.4 eV higher, and would have a higher solution energy, a stronger binding to vacancies and perhaps a lower barrier, by up to that much."]}, "run_times": ["a perfect crystal, relaxed in r²SCAN in VASP, 4 runs (1 to 3 atoms): 50 to 234 s each on 32 vCPUs (AMD EPYC, Intel Xeon).", "a perfect crystal, relaxed in PBEsol in VASP, 3 runs (1 to 3 atoms): 27 to 57 s each on 32 vCPUs (AMD EPYC).", "a perfect crystal, relaxed in RPBE in VASP, 3 runs (1 to 3 atoms): 27 to 71 s each on 32 vCPUs (AMD EPYC).", "a perfect crystal, relaxed in r²SCAN+rVV10 in VASP, 3 runs (1 to 3 atoms): 52 to 129 s each on 32 vCPUs (AMD EPYC).", "a reference gas, relaxed in r²SCAN in VASP, with its vibrations, 3 runs (2 to 3 atoms): 197 to 384 s each on 16 vCPUs (AMD EPYC).", "a reference gas, relaxed in PBEsol in VASP, with its vibrations, 3 runs (2 to 3 atoms): 159 to 232 s each on 16 vCPUs (AMD EPYC).", "a reference gas, relaxed in RPBE in VASP, with its vibrations, 3 runs (2 to 3 atoms): 90 to 222 s each on 16 vCPUs (AMD EPYC, Intel Xeon).", "a reference gas, relaxed in r²SCAN+rVV10 in VASP, with its vibrations, 3 runs (2 to 3 atoms): 550 to 1,131 s each on 16 vCPUs (AMD EPYC, Intel Xeon).", "single points in r²SCAN and r²SCAN+rVV10 in VASP, with Bader charges by critic2, and r²SCAN's levels on the fine mesh, 7 runs (96 to 97 atoms): 1,192 to 3,620 s each on 32 vCPUs (AMD EPYC, Intel Xeon).", "a PBEsol single point in VASP, on the coarse mesh, 7 runs (96 to 97 atoms): 254 to 545 s each on 16 vCPUs (AMD EPYC, Intel Xeon).", "a RPBE single point in VASP, on the coarse mesh, 7 runs (96 to 97 atoms): 281 to 664 s each on 16 vCPUs (AMD EPYC, Intel Xeon).", "a search for forms and paths with the learned potential PET-MAD-S 1.6, which only proposes structures (97 atoms): 822 s on 8 vCPUs (AMD EPYC).", "a search for forms and paths with the learned potential PET-OMat-S 1.0, which only proposes structures (97 atoms): 1,241 s on 8 vCPUs (AMD EPYC).", "the choice of the next runs, with any further paths from the learned potential PET-MAD-S 1.6, 11 runs: 2 to 296 s each on 4 vCPUs (AMD EPYC, Intel Xeon).", "a r²SCAN single point in VASP, to screen a proposed structure, 31 runs (97 atoms): 224 to 505 s each on 16 vCPUs (AMD EPYC, Intel Xeon).", "a r²SCAN relaxation in VASP, with the guest's force constants, 3 runs (97 atoms): 1,028 to 2,251 s each on 32 vCPUs (AMD EPYC, Intel Xeon).", "a r²SCAN search for a saddle in VASP, with the guest's force constants and a descent to its ends, 7 runs (97 atoms): 1,539 to 3,059 s each on 32 vCPUs (AMD EPYC, Intel Xeon).", "PBEsol single points in VASP, with and without spin, 2 runs (97 atoms): 752 to 768 s each on 16 vCPUs (AMD EPYC)."]}